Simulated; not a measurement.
{"formula": "Y6In2BO", "space_group": "Fm-3m", "property": "plasma frequency and Fermi velocity", "method": {"name": "r²SCAN", "program": "The DFT code and BoltzTraP2 26.3.1", "known_error": "In our tests on 28 metals, its plasma frequencies missed the measured ones by 13% in the median and were mostly too high, most of all in the magnets Fe and FeSn, at 1.7 and 2.6 times the measured."}, "notes": ["BoltzTraP2 interpolated the bands from 45 irreducible k-points. The sums over the Fermi surface are at 300 K, without spin–orbit coupling. The plasma frequency is Drude's, unscreened. All electrons are taken to have one mean free path λ, which isn't calculated. Correlations that make electrons heavier are left out."], "values": {"plasma_frequency_eV": 2.28, "rms_fermi_velocity_1e5_m_per_s": 3.65, "resistivity_times_mean_free_path_1e-16_ohm_m2": 35.2}, "structure": {"cell": {"a": 9.825}, "sites": [["Y", "24e", 0.2511, 0, 0], ["In", "8c", 0.25, 0.25, 0.25], ["B", "4a", 0, 0, 0], ["O", "4b", 0.5, 0.5, 0.5]], "relaxed_in": "r²SCAN", "starting_structure": "a guess, made by putting other elements into another crystal's structure, and relaxing or resizing it with learned potentials"}, "ground_state": {"method": "r²SCAN", "program": "dft", "energy_above_hull_meV_per_atom": 0, "magnetic_order": "none"}, "notes_on_the_results": {"notes": ["On their own k-mesh, these sums have 0.35 states per eV and atom at the Fermi level."]}, "run_times": {"this_property": ["r²SCAN single point with band energies, 2 runs (10 atoms, 6×6×6 k-mesh): 12 s (bands at 20 k-points) and 14 s (bands at 45 k-points) on 4 vCPUs (AMD EPYC).", "r²SCAN single point with band energies (10 atoms, 6×6×6 k-mesh, bands at 320 k-points): 15 s on 16 vCPUs (AMD EPYC).", "BoltzTraP2, band interpolation and Boltzmann transport, 2 runs (10 atoms, 3 bands): 2 s (20 irreducible k-points) and 2 s (45 irreducible k-points) on 4 vCPUs (Intel Xeon).", "Together these used 6.0 vCPU-minutes."]}}